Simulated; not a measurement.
{"material": "amorphous Si₃₇Sr₃₅Al₁₉Ti₉ oxide", "family": "silicate, aluminate and oxynitride glasses", "design": {"Al": 19, "Mg": 0, "Sr": 35, "La": 0, "Y": 0, "Sc": 0, "Ta": 0, "Ti": 9, "nitrogen": 0}, "nominal_atomic_percent": {"Si": 14.48, "Sr": 13.7, "Al": 7.44, "Ti": 3.52, "O": 60.86}, "method": "One small cell of this glass, which a learned potential quenched from the melt. r²SCAN in the DFT code relaxed the atoms without spin, in a cell whose volume the potential had set, and HSE06 was run on the result. A gap lies between a cell's highest filled and lowest empty levels at Γ, so tail and defect states count. The formation energy is from the elements' crystals and O₂ and N₂ molecules, with no correction. The quench is many orders of magnitude faster than any real melt's, and the glass has no hydrogen or pores, so a deposited film may be denser or lighter. This composition may crystallise or unmix when it is really melted.", "check_against_measurements": "None of these values has been checked against measurements.", "atoms_in_the_cell": {"Al": 6, "O": 48, "Si": 11, "Sr": 11, "Ti": 3}, "shows_crystalline_order": false, "formation_energy_ev_per_atom": -3.168, "r2scan_gap_ev": 3.09, "hse06_gap_ev": 4.385, "relaxation": {"converged": true, "steps": 7, "energy_change_ev": -0.125, "largest_force_left_ev_per_angstrom": 0.043}, "structure_from_the_learned_potential": {"cubic_cell_side_angstrom": 10.493, "positions_angstrom": {"Al": [[9.189, 4.688, 7.697], [5.786, 1.985, 4.815], [7.075, 4.909, 4.981], [0.285, 6.408, 1.012], [1.765, 0.719, 9.075], [9.491, 8.599, 6.2]], "O": [[3.875, 0.01, 1.737], [7.676, 6.936, 0.469], [7.742, 1.075, 8.615], [10.062, 7.018, 2.576], [6.918, 4.481, 0.784], [8.992, 2.3, 0.073], [7.921, 5.905, 3.757], [3.032, 3.683, 7.669], [8.642, 9.528, 0.531], [1.004, 9.798, 3.459], [9.425, 8.435, 8.047], [4.145, 6.142, 0.515], [1.951, 7.464, 1.444], [9.827, 7.231, 5.066], [2.877, 1.11, 7.772], [5.901, 8.823, 2.443], [3.835, 9.204, 4.077], [7.626, 8.601, 6.14], [1.606, 5.101, 0.94], [9.531, 10.101, 5.164], [8.204, 5.29, 9.004], [5.306, 2.225, 8.065], [6.628, 3.381, 4.152], [5.659, 0.724, 3.592], [9.513, 1.113, 3.01], [4.177, 2.193, 5.683], [1.906, 9.453, 9.244], [0.427, 5.177, 7.424], [0.981, 8.637, 6.65], [6.944, 1.625, 6.104], [3.302, 5.741, 2.986], [8.231, 4.685, 6.234], [9.385, 2.946, 7.904], [2.123, 6.846, 8.685], [5.568, 5.704, 5.361], [3.013, 6.131, 5.98], [10.351, 7.586, 10.191], [0.038, 0.881, 8.945], [6.779, 8.304, 8.747], [2.651, 2.371, 2.473], [0.866, 1.564, 4.926], [5.035, 7.952, 6.734], [4.517, 5.815, 7.973], [2.207, 1.314, 0.173], [10.427, 4.743, 3.972], [9.572, 5.09, 0.77], [4.727, 2.295, 0.708], [5.768, 10.232, 7.408]], "Si": [[9.189, 1.813, 9.058], [0.028, 0.411, 4.105], [3.834, 2.332, 7.295], [2.828, 6.055, 1.463], [4.802, 9.887, 2.992], [4.618, 6.374, 6.463], [6.516, 1.168, 7.584], [9.559, 6.121, 3.887], [8.113, 5.367, 0.136], [3.423, 1.567, 1.307], [6.444, 8.725, 7.198]], "Sr": [[9.14, 2.603, 5.381], [0.776, 9.638, 1.055], [5.809, 6.337, 2.38], [2.394, 3.795, 4.321], [1.874, 7.574, 4.089], [2.57, 10.401, 5.639], [5.054, 4.206, 9.733], [0.318, 3.041, 1.503], [8.216, 9.04, 3.035], [7.059, 2.155, 1.607], [4.217, 7.98, 9.434]], "Ti": [[0.823, 8.187, 8.431], [2.207, 5.418, 7.566], [8.458, 8.267, 9.829]]}}, "structure_relaxed_by_dft": {"cubic_cell_side_angstrom": 10.493, "positions_angstrom": {"Al": [[9.217, 4.719, 7.7], [5.758, 2.017, 4.805], [7.087, 4.934, 5.002], [0.296, 6.377, 1.013], [1.764, 0.715, 9.073], [9.475, 8.614, 6.194]], "O": [[3.861, 0.005, 1.742], [7.719, 6.921, 0.545], [7.773, 1.094, 8.562], [10.091, 7.008, 2.578], [6.922, 4.464, 0.74], [8.999, 2.268, 0.069], [7.927, 5.915, 3.757], [3.032, 3.672, 7.722], [8.673, 9.47, 0.476], [0.948, 9.809, 3.434], [9.452, 8.437, 8.039], [4.162, 6.147, 0.535], [1.955, 7.464, 1.444], [9.816, 7.243, 5.062], [2.865, 1.111, 7.753], [5.887, 8.839, 2.47], [3.811, 9.24, 4.095], [7.613, 8.583, 6.133], [1.633, 5.087, 0.943], [9.521, 10.129, 5.18], [8.31, 5.376, 9.031], [5.301, 2.211, 8.063], [6.614, 3.416, 4.154], [5.608, 0.77, 3.579], [9.42, 1.089, 2.989], [4.149, 2.23, 5.688], [1.919, 9.446, 9.244], [0.465, 5.181, 7.36], [0.988, 8.649, 6.638], [6.914, 1.627, 6.083], [3.299, 5.748, 2.986], [8.243, 4.704, 6.252], [9.426, 2.984, 7.932], [2.124, 6.835, 8.671], [5.574, 5.715, 5.383], [3.028, 6.134, 5.991], [10.366, 7.524, 10.164], [0.041, 0.87, 8.915], [6.788, 8.258, 8.745], [2.641, 2.352, 2.477], [0.811, 1.604, 4.834], [5.037, 7.948, 6.739], [4.528, 5.805, 7.998], [2.205, 1.328, 0.165], [10.433, 4.745, 3.991], [9.569, 5.052, 0.837], [4.729, 2.302, 0.738], [5.788, 10.213, 7.433]], "Si": [[9.21, 1.819, 9.048], [10.458, 0.423, 4.067], [3.83, 2.335, 7.305], [2.832, 6.069, 1.467], [4.784, 9.902, 3.005], [4.63, 6.372, 6.498], [6.515, 1.158, 7.567], [9.571, 6.122, 3.889], [8.139, 5.36, 0.157], [3.422, 1.558, 1.312], [6.45, 8.703, 7.212]], "Sr": [[9.132, 2.592, 5.425], [0.751, 9.595, 1.044], [5.813, 6.32, 2.391], [2.337, 3.804, 4.283], [1.868, 7.596, 4.075], [2.507, 10.467, 5.591], [5.031, 4.193, 9.748], [0.328, 3.018, 1.491], [8.217, 8.972, 3.05], [7.08, 2.162, 1.633], [4.229, 7.983, 9.45]], "Ti": [[0.828, 8.198, 8.405], [2.221, 5.423, 7.564], [8.482, 8.188, 9.823]]}}, "run_times": ["a learned potential's quench at 7 K/ps in LAMMPS, 4 melts to a run, 4 runs (401 atoms): 2,803 to 3,144 s each on 4 vCPUs (AMD EPYC, Intel Xeon).", "a learned potential's quench of 6 small cells in LAMMPS (82 atoms): 303 s on 4 vCPUs (AMD EPYC).", "r²SCAN relaxation, 6 runs (79 to 82 atoms): 33 to 73 s each on 16 vCPUs (AMD EPYC, Intel Xeon).", "r²SCAN single point, 6 runs (79 to 82 atoms): 6 to 11 s each on 16 vCPUs (AMD EPYC).", "HSE06 single point, 6 runs (79 to 82 atoms): 14 to 29 s each on 16 vCPUs (AMD EPYC, Intel Xeon)."]}